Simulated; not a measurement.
{"material": "P4₂/nmc HfO₂(001) on P4mm BaTiO₃(100)", "family": "junctions of semiconductors and insulators", "design": {"substrate": "BaTiO3", "film": "HfO2 P4_2/nmc", "fit": 1}, "method": "One abrupt interface between two stoichiometric slabs in vacuum, at 0 K, with the film strained to the substrate. Indices are on the axes of each space group's standard setting. Each crystal was relaxed beforehand in r²SCAN+rVV10 in VASP. The learned potential PET-MAD ranked its faces and endings, and with D3 chose the arrangement, and but for magnetic metals and some other magnets set the film's thinning and inner displacements and each slab's far face, which DFT holds as they are. r²SCAN+rVV10 in our DFT code (PAW, 480 eV, dipole correction) relaxed up to 6 Å on each side of the interface, and the same atoms of each slab alone, for up to three pairs of endings. The values are those of the pair with the highest work of separation less the cost of its two cuts, which is the potential's less what the bare slabs gain in DFT. Band edges are those of the unstrained bulk crystals in HSE06, plus any spin–orbit shift from r²SCAN in VASP, lined up by the atoms' potentials in each slab's middle, and followed to the interface along any field there.", "check_against_measurements": {"summary": "The valence offsets were compared with published measurements on 103 pairs, whatever face was measured, and the conduction offsets on 40, many of them derived from measured gaps. They were 0.91 and 0.93 eV off (root mean square). Half of the valence offsets were within 0.38 eV, but 19 missed by over 1 eV, and the worst by 3.9 eV. Sorted afterwards, those with a face that is said to be made neutral by a partly filled plane, or with a warning of a field, did no better than predicting no change, and those with a gap of over 6 eV were about 1.2 eV off. The work and the dipole are unchecked. About a fifth of the library was added after this comparison: most of its magnets, ordered alloys and semimetals, every crystal of over 24 atoms, and those with Pr, Nd or a noble gas.", "properties": {"valence offset": {"bar": "missed, with a mean error in a change of 0.92 eV, against a bar of 0.35 and 1.76 for predicting no change", "least_change_taken_as_resolved": "0.95 eV"}, "conduction offset": {"bar": "missed, with a mean error in a change of 0.70 eV, against a bar of 0.35 and 1.42 for predicting no change", "least_change_taken_as_resolved": "0.95 eV"}}}, "warnings": ["Nothing tests how far the two crystals would react in time, or whether this interface could be grown. Other faces, endings or oxygen contents can give very different values."], "caution": "Some of these results are doubtful; see the notes after them.", "substrate": {"formula": "BaTiO3", "space_group": "P4mm", "lattice_lengths_A": [3.976, 3.976, 4.038], "face": "(100)", "cells_in_the_ending": 1, "outer_planes_before_relaxing": "TiO₂, BaO at 2.0 Å", "on_the_relaxed_bare_face": "each element's outermost atom lies at a depth of 0.0 Å for O, 0.1 Å for Ti and 1.9 Å for Ba", "hse06_gap_eV": 3.28, "r2scan_rvv10_gap_without_spin_orbit_coupling_eV": 2.21, "spin_orbit_coupling_included": true, "bare_ionisation_energy_eV": 7.44, "bare_electron_affinity_eV": 4.16}, "film": {"formula": "HfO2", "space_group": "P4_2/nmc", "lattice_lengths_A": [3.564, 3.564, 5.152], "face": "(001)", "cells_in_the_ending": 1, "outer_planes_before_relaxing": "O, Hf at 1.0 Å, O at 2.1 Å, O at 2.6 Å", "on_the_relaxed_bare_face": "each element's outermost atom lies at a depth of 0.0 Å for O and 0.9 Å for Hf", "note": "The lattice lengths are the unstrained crystal's, and the bare levels the strained film's.", "hse06_gap_eV": 6.3, "r2scan_rvv10_gap_without_spin_orbit_coupling_eV": 5.16, "spin_orbit_coupling_included": true, "bare_ionisation_energy_eV": 9.1, "bare_electron_affinity_eV": 2.8}, "fit": "5 cells of HfO₂(001) on 4 of BaTiO₃(100), with [2-10] along [010], in 64.2 Å² and 205 atoms; the film is strained by +1.3% and −0.2% in the plane and −0.1% along its normal", "values": {"valence_offset_eV": -0.94, "conduction_offset_eV": 2.08, "work_of_separation_J_per_m2": 1.6, "shortest_distance_across_A": 1.92, "interface_dipole_eV": 0.72, "alignment": "straddling (type I), with the lower conduction edge in BaTiO₃ and the higher valence edge in BaTiO₃"}, "standard_errors": {}, "definitions": {"valence_offset_eV": "The film's valence edge less the substrate's.", "conduction_offset_eV": "The film's conduction edge less the substrate's.", "work_of_separation_J_per_m2": "The energy to part the interface into two relaxed slabs, with the film still strained.", "shortest_distance_across_A": "The shortest distance between an atom of the substrate and one of the film.", "interface_dipole_eV": "How far joining raises the film's levels against the substrate's, from where a common vacuum level puts them."}, "search": ["the learned potential PET-MAD, with D3's dispersion, relaxed 32 placings of 2 pairs of endings, and has a work of separation of 1.57 J/m² for this one", "BaTiO₃ ends, before relaxing and in one cell of its face, in TiO₂, BaO at 2.0 Å", "HfO₂ ends, before relaxing and in one cell of its face, in O, Hf at 1.0 Å, O at 2.1 Å, O at 2.6 Å"], "other_endings": ["in the same DFT with BaTiO₃ ending in BaO, TiO₂ at 2.0 Å, which ranks 1.21 J/m² behind: valence offset −4.59 eV, conduction offset −1.57 eV, dipole +0.68 eV and work of separation 0.38 J/m², with a bare ionisation energy of 3.83 eV for BaTiO₃ and O–Ba nearest across (its joined cell's furthest atom, of O, moved 0.26 Å; less sure, for a field in a slab and next to no gap in the joined cell)"], "bonding": "shortest distance across 1.92 Å (O–Ti, the film's atom first); contacts within 1.17 times their covalent radii and 0.7 Å of both atoms' shortest: O–Ti 6.2 per nm² at 1.92–2.31 Å, Hf–O 4.7 per nm² at 1.99–2.20 Å", "structure": {"cell_A": [[7.952, 0.0, 0.0], [0.0, 8.076, 0.0], [0.0, 0.0, 50.4]], "symbols": "Ba O Ti O O Ba O Ti O O Ba O Ti O O Ba O Ti O O Ba O Ti O O Ba O Ti O O Ba O Ti O O Ba O Ti O O Ba O Ti O O Ba O Ti O O Ba O Ti O O Ba O Ti O O Ba O Ti O O Ba O Ti O O Ba O Ti O O Ba O Ti O O Ba O Ti O O Ba O Ti O O Ba O Ti O O Ba O Ti O O O Hf O O Hf O O Hf O O Hf O O Hf O O Hf O O Hf O O Hf O O Hf O O Hf O O Hf O O Hf O O Hf O O Hf O O Hf O O Hf O O Hf O O Hf O O Hf O O Hf O O Hf O O Hf O O Hf O O Hf O O Hf O O Hf O O Hf O O Hf O O Hf O O Hf O O Hf O O Hf O O Hf O O Hf O O Hf O", "substrate_atoms": 100, "positions_from_the_learned_potential_A": [[0.01, 0.02, 6.66], [1.98, 1.97, 6.62], [2.0, 2.07, 8.51], [1.99, 3.97, 8.52], [7.94, 1.98, 8.53], [0.0, 0.01, 10.57], [1.99, 1.97, 10.56], [1.99, 2.09, 12.53], [1.99, 3.95, 12.53], [0.0, 1.97, 12.53], [0.0, 0.01, 14.51], [1.99, 1.97, 14.51], [1.99, 2.09, 16.5], [1.99, 3.95, 16.5], [0.0, 1.97, 16.5], [0.0, 0.01, 18.49], [1.99, 1.97, 18.49], [1.95, 2.07, 20.46], [2.0, 3.93, 20.45], [0.05, 1.96, 20.48], [7.95, 0.06, 22.48], [2.08, 1.92, 22.44], [1.86, 2.16, 24.38], [2.0, 3.91, 24.22], [0.03, 2.05, 24.35], [0.01, 4.06, 6.66], [1.98, 6.01, 6.62], [2.0, 6.11, 8.51], [1.99, 8.01, 8.52], [7.94, 6.02, 8.53], [0.0, 4.05, 10.57], [1.99, 6.01, 10.56], [1.99, 6.13, 12.53], [1.99, 7.99, 12.53], [0.0, 6.01, 12.53], [0.0, 4.05, 14.51], [1.99, 6.01, 14.51], [1.99, 6.13, 16.5], [1.99, 7.99, 16.5], [0.0, 6.01, 16.5], [0.0, 4.05, 18.49], [1.99, 6.01, 18.49], [2.07, 6.16, 20.49], [2.0, 7.99, 20.48], [7.91, 6.04, 20.52], [0.04, 4.06, 22.34], [2.11, 6.0, 22.48], [1.82, 6.12, 24.46], [1.94, 7.9, 24.35], [7.88, 6.04, 24.13], [3.99, 0.02, 6.66], [5.96, 1.97, 6.62], [5.98, 2.07, 8.51], [5.96, 3.97, 8.52], [3.97, 1.98, 8.53], [3.98, 0.01, 10.57], [5.96, 1.97, 10.56], [5.96, 2.09, 12.53], [5.96, 3.95, 12.53], [3.98, 1.97, 12.53], [3.98, 0.01, 14.51], [5.96, 1.97, 14.51], [5.96, 2.09, 16.5], [5.96, 3.95, 16.5], [3.98, 1.97, 16.5], [3.98, 0.01, 18.49], [5.96, 1.97, 18.49], [5.89, 2.08, 20.49], [5.96, 3.93, 20.5], [4.01, 1.96, 20.47], [3.99, 0.05, 22.65], [5.95, 1.89, 22.48], [6.07, 2.35, 24.46], [5.96, 4.06, 24.05], [4.22, 2.06, 24.78], [3.99, 4.06, 6.66], [5.96, 6.01, 6.62], [5.98, 6.11, 8.51], [5.96, 8.01, 8.52], [3.97, 6.02, 8.53], [3.98, 4.05, 10.57], [5.96, 6.01, 10.56], [5.96, 6.13, 12.53], [5.96, 7.99, 12.53], [3.98, 6.01, 12.53], [3.98, 4.05, 14.51], [5.96, 6.01, 14.51], [5.96, 6.13, 16.5], [5.96, 7.99, 16.5], [3.98, 6.01, 16.5], [3.98, 4.05, 18.49], [5.96, 6.01, 18.49], [5.98, 6.17, 20.48], [5.95, 8.0, 20.44], [3.95, 6.01, 20.43], [3.93, 4.03, 22.43], [5.76, 6.14, 22.47], [6.12, 6.01, 24.4], [5.71, 7.7, 24.96], [3.38, 5.95, 25.49], [6.92, 5.89, 43.78], [7.71, 4.28, 42.86], [1.35, 5.09, 41.93], [6.92, 5.9, 41.18], [0.55, 6.71, 40.21], [1.36, 5.11, 39.23], [6.93, 5.92, 38.62], [7.72, 4.3, 37.62], [1.36, 5.11, 36.58], [6.93, 5.91, 36.07], [0.56, 6.72, 35.04], [1.36, 5.11, 34.01], [6.93, 5.92, 33.49], [7.72, 4.3, 32.47], [1.28, 5.32, 31.51], [6.87, 5.98, 30.99], [0.57, 6.63, 29.91], [1.41, 5.01, 28.99], [7.0, 5.89, 28.48], [7.4, 4.25, 27.31], [1.01, 5.16, 26.37], [0.55, 2.66, 43.78], [1.35, 1.05, 42.86], [2.94, 1.86, 41.93], [0.56, 2.67, 41.18], [2.14, 3.48, 40.21], [2.95, 1.88, 39.23], [0.57, 2.69, 38.62], [1.36, 1.07, 37.62], [2.95, 1.88, 36.58], [0.57, 2.68, 36.07], [2.15, 3.49, 35.04], [2.95, 1.88, 34.01], [0.56, 2.69, 33.49], [1.36, 1.07, 32.47], [2.86, 2.07, 31.49], [0.54, 2.84, 30.91], [2.23, 3.33, 29.82], [2.8, 1.66, 28.84], [0.4, 2.66, 28.32], [1.1, 0.92, 27.55], [2.25, 1.91, 26.26], [3.73, 4.28, 43.78], [4.53, 2.67, 42.86], [6.12, 3.47, 41.93], [3.74, 4.28, 41.18], [5.32, 5.1, 40.21], [6.13, 3.49, 39.23], [3.75, 4.3, 38.62], [4.54, 2.68, 37.62], [6.13, 3.49, 36.58], [3.75, 4.3, 36.07], [5.34, 5.11, 35.04], [6.13, 3.49, 34.01], [3.75, 4.3, 33.49], [4.54, 2.68, 32.47], [6.11, 3.51, 31.44], [3.7, 4.37, 30.8], [5.4, 5.1, 29.92], [6.01, 3.48, 28.87], [3.52, 3.9, 27.92], [4.19, 2.3, 26.89], [6.18, 2.76, 26.35], [5.32, 1.05, 43.78], [6.12, 7.51, 42.86], [7.71, 0.24, 41.93], [5.33, 1.05, 41.18], [6.91, 1.87, 40.21], [7.72, 0.26, 39.23], [5.34, 1.07, 38.62], [6.13, 7.53, 37.62], [7.72, 0.26, 36.58], [5.34, 1.07, 36.07], [6.93, 1.88, 35.04], [7.72, 0.26, 34.01], [5.34, 1.07, 33.49], [6.13, 7.53, 32.47], [7.63, 0.43, 31.47], [5.2, 1.13, 30.68], [6.94, 1.97, 29.94], [7.49, 0.25, 28.93], [4.88, 0.65, 27.78], [6.24, 7.35, 27.11], [7.87, 8.06, 26.35], [2.14, 7.51, 43.78], [2.94, 5.9, 42.86], [4.53, 6.7, 41.93], [2.15, 7.51, 41.18], [3.73, 0.25, 40.21], [4.54, 6.72, 39.23], [2.16, 7.53, 38.62], [2.95, 5.91, 37.62], [4.54, 6.72, 36.58], [2.16, 7.53, 36.07], [3.74, 0.26, 35.04], [4.54, 6.72, 34.01], [2.16, 7.53, 33.49], [2.95, 5.91, 32.47], [4.5, 6.78, 31.37], [2.11, 7.68, 30.85], [3.76, 0.04, 29.69], [4.39, 6.4, 28.69], [2.03, 7.36, 28.27], [2.72, 5.63, 27.35], [6.09, 5.48, 26.24]], "relaxed_positions_A": [[0.01, 0.02, 6.66], [1.98, 1.97, 6.62], [2.0, 2.07, 8.51], [1.99, 3.97, 8.52], [7.94, 1.98, 8.53], [0.0, 0.01, 10.57], [1.99, 1.97, 10.56], [1.99, 2.09, 12.53], [1.99, 3.95, 12.53], [0.0, 1.97, 12.53], [0.0, 0.01, 14.51], [1.99, 1.97, 14.51], [1.99, 2.09, 16.5], [1.99, 3.95, 16.5], [0.0, 1.97, 16.5], [0.0, 0.01, 18.49], [1.99, 1.97, 18.49], [1.95, 2.07, 20.46], [2.0, 3.94, 20.45], [0.04, 1.96, 20.48], [7.95, 0.05, 22.48], [2.07, 1.92, 22.43], [1.87, 2.15, 24.38], [2.01, 3.9, 24.23], [0.03, 2.05, 24.36], [0.01, 4.06, 6.66], [1.98, 6.01, 6.62], [2.0, 6.11, 8.51], [1.99, 8.01, 8.52], [7.94, 6.02, 8.53], [0.0, 4.05, 10.57], [1.99, 6.01, 10.56], [1.99, 6.13, 12.53], [1.99, 7.99, 12.53], [0.0, 6.01, 12.53], [0.0, 4.05, 14.51], [1.99, 6.01, 14.51], [1.99, 6.13, 16.5], [1.99, 7.99, 16.5], [0.0, 6.01, 16.5], [0.0, 4.05, 18.49], [1.99, 6.01, 18.49], [2.07, 6.15, 20.49], [2.0, 7.99, 20.48], [7.91, 6.04, 20.53], [0.04, 4.05, 22.35], [2.1, 6.0, 22.49], [1.81, 6.12, 24.46], [1.95, 7.9, 24.34], [7.87, 6.05, 24.14], [3.99, 0.02, 6.66], [5.96, 1.97, 6.62], [5.98, 2.07, 8.51], [5.96, 3.97, 8.52], [3.97, 1.98, 8.53], [3.98, 0.01, 10.57], [5.96, 1.97, 10.56], [5.96, 2.09, 12.53], [5.96, 3.95, 12.53], [3.98, 1.97, 12.53], [3.98, 0.01, 14.51], [5.96, 1.97, 14.51], [5.96, 2.09, 16.5], [5.96, 3.95, 16.5], [3.98, 1.97, 16.5], [3.98, 0.01, 18.49], [5.96, 1.97, 18.49], [5.9, 2.08, 20.48], [5.96, 3.93, 20.5], [4.01, 1.96, 20.47], [3.99, 0.05, 22.64], [5.96, 1.89, 22.49], [6.07, 2.34, 24.45], [5.95, 4.06, 24.06], [4.21, 2.06, 24.77], [3.99, 4.06, 6.66], [5.96, 6.01, 6.62], [5.98, 6.11, 8.51], [5.96, 8.01, 8.52], [3.97, 6.02, 8.53], [3.98, 4.05, 10.57], [5.96, 6.01, 10.56], [5.96, 6.13, 12.53], [5.96, 7.99, 12.53], [3.98, 6.01, 12.53], [3.98, 4.05, 14.51], [5.96, 6.01, 14.51], [5.96, 6.13, 16.5], [5.96, 7.99, 16.5], [3.98, 6.01, 16.5], [3.98, 4.05, 18.49], [5.96, 6.01, 18.49], [5.98, 6.17, 20.48], [5.95, 8.0, 20.44], [3.95, 6.02, 20.43], [3.94, 4.02, 22.42], [5.76, 6.14, 22.47], [6.11, 6.0, 24.4], [5.7, 7.69, 24.99], [3.37, 5.95, 25.51], [6.92, 5.89, 43.78], [7.71, 4.28, 42.85], [1.35, 5.08, 41.92], [6.92, 5.89, 41.18], [0.55, 6.71, 40.21], [1.36, 5.1, 39.22], [6.93, 5.91, 38.61], [7.72, 4.3, 37.61], [1.36, 5.1, 36.57], [6.93, 5.91, 36.07], [0.57, 6.72, 35.03], [1.36, 5.1, 34.0], [6.93, 5.91, 33.49], [7.72, 4.3, 32.46], [1.28, 5.31, 31.51], [6.88, 5.98, 30.99], [0.57, 6.63, 29.9], [1.42, 5.02, 29.0], [7.0, 5.89, 28.48], [7.38, 4.25, 27.3], [1.0, 5.14, 26.38], [0.56, 2.66, 43.78], [1.35, 1.05, 42.85], [2.94, 1.85, 41.92], [0.56, 2.66, 41.18], [2.14, 3.48, 40.21], [2.95, 1.87, 39.22], [0.57, 2.68, 38.61], [1.36, 1.07, 37.61], [2.95, 1.87, 36.57], [0.57, 2.68, 36.07], [2.16, 3.49, 35.03], [2.95, 1.87, 34.0], [0.57, 2.68, 33.49], [1.36, 1.07, 32.46], [2.86, 2.06, 31.49], [0.54, 2.83, 30.91], [2.22, 3.33, 29.81], [2.79, 1.65, 28.85], [0.4, 2.67, 28.32], [1.1, 0.92, 27.55], [2.25, 1.89, 26.26], [3.74, 4.28, 43.78], [4.53, 2.66, 42.85], [6.12, 3.47, 41.92], [3.74, 4.28, 41.18], [5.32, 5.1, 40.21], [6.13, 3.49, 39.22], [3.75, 4.3, 38.61], [4.54, 2.68, 37.61], [6.13, 3.49, 36.57], [3.75, 4.29, 36.07], [5.34, 5.1, 35.03], [6.13, 3.49, 34.0], [3.75, 4.3, 33.49], [4.54, 2.68, 32.46], [6.11, 3.51, 31.44], [3.71, 4.37, 30.8], [5.4, 5.11, 29.91], [6.0, 3.48, 28.87], [3.51, 3.89, 27.92], [4.19, 2.3, 26.89], [6.17, 2.75, 26.36], [5.33, 1.05, 43.78], [6.12, 7.51, 42.85], [7.71, 0.24, 41.92], [5.33, 1.05, 41.18], [6.91, 1.86, 40.21], [7.73, 0.26, 39.22], [5.34, 1.07, 38.61], [6.13, 7.53, 37.61], [7.72, 0.26, 36.57], [5.34, 1.06, 36.07], [6.93, 1.87, 35.03], [7.72, 0.26, 34.0], [5.34, 1.07, 33.49], [6.13, 7.53, 32.46], [7.63, 0.43, 31.47], [5.2, 1.13, 30.68], [6.93, 1.97, 29.93], [7.51, 0.26, 28.94], [4.88, 0.66, 27.79], [6.23, 7.35, 27.09], [7.88, 8.03, 26.37], [2.15, 7.51, 43.78], [2.94, 5.89, 42.85], [4.53, 6.7, 41.92], [2.15, 7.51, 41.18], [3.73, 0.25, 40.21], [4.54, 6.72, 39.22], [2.16, 7.53, 38.61], [2.95, 5.91, 37.61], [4.54, 6.72, 36.57], [2.16, 7.53, 36.07], [3.75, 0.26, 35.03], [4.54, 6.72, 34.0], [2.16, 7.53, 33.49], [2.95, 5.91, 32.46], [4.5, 6.78, 31.36], [2.11, 7.68, 30.85], [3.76, 0.04, 29.68], [4.39, 6.39, 28.68], [2.04, 7.36, 28.27], [2.71, 5.62, 27.35], [6.09, 5.47, 26.24]], "largest_force_eV_per_A": 0.041}, "notes_on_the_results": {"warnings": ["The joined cell has rearranged, moving an atom of O in BaTiO₃ by 1.2 Å and an atom of O in HfO₂ by 2.0 Å, and another search could end elsewhere.", "The crystals have begun to react or mix, and the values include that. These atoms have lost at least half of their shortest bonds to their own crystal, and are bonded to the other: 1 O of BaTiO₃ (from Ti to Hf)."]}, "run_times": ["structure search with the learned potential PET-MAD and D3 (205 atoms): 543 s on 16 vCPUs (AMD EPYC).", "r²SCAN+rVV10 potentials and edges of a bulk crystal in our DFT code, 2 runs (5 to 6 atoms): 4 to 7 s each on 16 vCPUs (AMD EPYC, Intel Xeon).", "HSE06 band edges of a bulk crystal in our DFT code, 2 runs (5 to 6 atoms): 7 to 14 s each on 16 vCPUs (AMD EPYC, Intel Xeon).", "r²SCAN+rVV10 relaxation of a slab in our DFT code, 5 runs (100 to 205 atoms): 56 to 702 s each on 16 vCPUs (AMD EPYC).", "r²SCAN+rVV10 single point of a slab in our DFT code, 5 runs (100 to 205 atoms): 70 to 565 s each on 16 vCPUs (AMD EPYC)."]}